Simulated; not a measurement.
{"formula": "Pt5Ga3", "space_group": "Pbam", "property": "Bader charges", "method": {"name": "r²SCAN, with Bader's analysis of the density", "program": "our DFT code", "known_error": "In our tests on over 100 crystals, our DFT code's and VASP's mean charges of an element differed by 0.01 e in the median, and by about 0.3 e at most, in perchlorates, where our DFT code's match a calculation with all the electrons."}, "notes": ["A Bader charge is not an oxidation state: in a salt it's usually smaller, and in an alloy it also counts how the atoms share the space.", "Our own script averages the atoms' charges, and gives any maximum of the density on a bond between two like atoms of a non-metal or metalloid to those atoms.", "Electrons between the atoms, as in an electride, count as an atom's unless the density has a maximum there.", "The values leave out spin–orbit coupling."], "structure": {"cell": {"a": 5.516, "b": 10.949, "c": 3.943}, "sites": [["Pt", "2a", 0, 0, 0], ["Pt", "4g", 0.0734, 0.2713, 0], ["Pt", "4h", 0.21, 0.6075, 0.5], ["Ga", "2c", 0, 0.5, 0], ["Ga", "4h", 0.1715, 0.8574, 0.5]], "relaxed_in": "r²SCAN", "starting_structure": "a guess, made by putting other elements into another crystal's structure, and relaxing or resizing it with learned potentials"}, "values": {"mean_charges_e": {"Pt": -0.56, "Ga": 0.93}, "mean_basin_volumes_Å3": {"Pt": 17.6, "Ga": 10.3}}, "ground_state": {"method": "r²SCAN", "program": "our DFT code", "energy_above_hull_meV_per_atom": 21, "magnetic_order": "none"}, "run_times": {"this_property": ["Our DFT code, r²SCAN single point with Bader charges (16 atoms, 378 k-points): 30 s on 16 vCPUs (Intel Xeon)."]}}